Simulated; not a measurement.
{"material": "P6₃/mmc Cd(10-10) on I-42d CdSnP₂(100)", "family": "metals on semiconductors and insulators", "design": {"substrate": "CdSnP2", "film": "Cd", "fit": 1}, "method": "One abrupt interface between two stoichiometric slabs in vacuum, at 0 K, with the film strained to the substrate. Indices are on the axes of each space group's standard setting. Each crystal was relaxed beforehand in r²SCAN+rVV10 in VASP. The learned potential PET-MAD ranked its faces and endings, and with D3 chose the arrangement, and but for magnetic metals and some other magnets set the film's thinning and inner displacements and each slab's far face, which DFT holds as they are. r²SCAN+rVV10 in our DFT code (PAW, 480 eV, dipole correction) relaxed up to 6 Å on each side of the interface, and the same atoms of each slab alone, for up to three pairs of endings. The values are those of the pair with the highest work of separation less the cost of its two cuts, which is the potential's less what the bare slabs gain in DFT. Band edges are those of the unstrained bulk crystals in HSE06, plus any spin–orbit shift from r²SCAN in VASP, lined up by the atoms' potentials in each slab's middle, and followed to the interface along any field there.", "check_against_measurements": {"summary": "The barriers were compared with published measurements on 249 pairs, whatever face was measured and with a pair's two barriers related by its measured gap, and were 0.45 eV off for electrons and 0.53 for holes (root mean square), with the largest misses on wide gaps. Their differences between two substrates under one metal beat predicting none, though for electrons only narrowly without the gaps of over 5 eV, but those between two metals on one substrate didn't: they were 0.44 eV off against 0.38, though 70% of those measured at 0.2 eV or more had the right sign. The works were compared with those of 62 pairs, mostly from liquid drops on ceramics or glass and then raised by 28% (the median by which the solid metals' calculated surface energies exceed their liquids' measured surface tensions), and were 0.76 J/m² too high on average, most of all on nitrides, SiC and diamond, and their differences were worse than predicting none (1.04 against 0.54 J/m²). The dipole is unchecked. Where two metals' barriers were calculated to differ by 0.65 eV or more, the measured difference was typically a third of that, so a ranking of metals is the calculation's, and may not hold in real contacts. The 25 electron barriers that were calculated at 0.6 eV or less, with 1.5 eV or more for holes, were 0.5 eV too low on average. About a fifth of the library was added after this comparison: most of its magnets, ordered alloys and semimetals, every crystal of over 24 atoms, and those with Pr, Nd or a noble gas. Eleven electron barriers with those metals, seven of them Cr's, were then 0.77 eV off, or 0.43 without Cr on BN, which was 2.2 eV too low. Three more were stopped unfinished.", "properties": {"electron barrier": {"bar": "missed, with an error in a change of substrate of 0.63 eV, against a bar of 0.40 and 1.31 for predicting no change", "least_change_taken_as_resolved": "0.65 eV"}, "hole barrier": {"bar": "missed, with an error in a change of substrate of 0.80 eV, against a bar of 0.40 and 1.71 for predicting no change", "least_change_taken_as_resolved": "0.8 eV"}}, "failed": {"a barrier's change between two metals on one substrate": "an error of 0.44 eV, against a bar of 0.40 and 0.38 for predicting no change", "work of separation": "an error in a change of 1.04 J/m², against a bar of 0.45 and 0.54 for predicting no change"}}, "warnings": ["Nothing tests how far the two crystals would react in time, or whether this interface could be grown. Other faces, endings or oxygen contents can give very different values."], "caution": "Some of these results are doubtful; see the notes after them.", "substrate": {"formula": "CdSnP2", "space_group": "I-42d", "lattice_lengths_A": [5.911, 5.911, 11.564], "face": "(100)", "cells_in_the_ending": 1, "outer_planes_before_relaxing": "P₂, Cd₂Sn₂ at 1.5 Å, P₄ at 3.0 Å (the cut goes through a plane of P₄, and leaves it partly filled, with P₂)", "on_the_relaxed_bare_face": "each element's outermost atom lies at a depth of 0.0 Å for P, 1.5 Å for Sn and 1.7 Å for Cd", "hse06_gap_eV": 1.2, "r2scan_rvv10_gap_without_spin_orbit_coupling_eV": 0.82, "spin_orbit_coupling_included": true, "bare_ionisation_energy_eV": 5.47, "bare_electron_affinity_eV": 4.27}, "film": {"formula": "Cd", "space_group": "P6_3/mmc", "lattice_lengths_A": [2.981, 2.981, 5.549], "face": "(10-10)", "cells_in_the_ending": 1, "outer_planes_before_relaxing": "Cd, Cd at 0.9 Å, Cd at 2.6 Å", "note": "The lattice lengths are the unstrained crystal's, and the bare levels the strained film's.", "bare_work_function_eV": 4.08}, "fit": "4 cells of Cd(10-10) on 1 of CdSnP₂(100), with [1-210] along [010], in 68.4 Å² and 104 atoms; the film is strained by +4.2% and −0.8% in the plane and −1.0% along its normal", "values": {"electron_barrier_eV": 0.37, "hole_barrier_eV": 0.83, "work_of_separation_J_per_m2": 0.98, "shortest_distance_across_A": 2.53, "interface_dipole_eV": -0.56}, "standard_errors": {}, "definitions": {"electron_barrier_eV": "The substrate's conduction edge less the Fermi level.", "hole_barrier_eV": "The Fermi level less the substrate's valence edge.", "work_of_separation_J_per_m2": "The energy to part the interface into two relaxed slabs, with the film still strained.", "shortest_distance_across_A": "The shortest distance between an atom of the substrate and one of the film.", "interface_dipole_eV": "How far joining raises the film's levels against the substrate's, from where a common vacuum level puts them."}, "search": ["the learned potential PET-MAD, with D3's dispersion, relaxed 32 placings, and has a work of separation of 1.04 J/m² for this one", "CdSnP₂ ends, before relaxing and in one cell of its face, in P₂, Cd₂Sn₂ at 1.5 Å, P₄ at 3.0 Å (the cut goes through a plane of P₄, and leaves it partly filled, with P₂)", "Cd ends, before relaxing and in one cell of its face, in Cd, Cd at 0.9 Å, Cd at 2.6 Å"], "other_endings": [], "bonding": "shortest distance across 2.53 Å (Cd–P, the film's atom first); contacts within 1.17 times their covalent radii and 0.7 Å of both atoms' shortest: Cd–P 7.3 per nm² at 2.53–2.89 Å, Cd–Cd 5.9 per nm² at 2.83–3.36 Å, Cd–Sn 2.9 per nm² at 3.08–3.22 Å", "structure": {"cell_A": [[5.911, 0.0, 0.0], [0.0, 11.564, 0.0], [0.0, 0.0, 50.4]], "symbols": "P P Cd Cd Sn Sn P P P P Cd Cd Sn Sn P P P P Cd Cd Sn Sn P P P P Cd Cd Sn Sn P P P P Cd Cd Sn Sn P P P P Cd Cd Sn Sn P P P P Cd Cd Sn Sn P P P P Cd Cd Sn Sn P P Cd Cd Cd Cd Cd Cd Cd Cd Cd Cd Cd Cd Cd Cd Cd Cd Cd Cd Cd Cd Cd Cd Cd Cd Cd Cd Cd Cd Cd Cd Cd Cd Cd Cd Cd Cd Cd Cd Cd Cd", "substrate_atoms": 64, "positions_from_the_learned_potential_A": [[3.88, 8.16, 7.32], [2.32, 9.69, 7.4], [5.4, 2.18, 9.19], [3.31, 6.33, 9.0], [0.06, 8.89, 8.79], [3.44, 0.09, 8.78], [4.55, 10.14, 10.45], [1.64, 1.32, 10.19], [1.31, 7.21, 10.25], [4.41, 4.33, 10.22], [2.92, 8.65, 11.73], [0.1, 0.06, 11.82], [2.9, 2.88, 11.72], [5.89, 5.75, 11.75], [1.48, 4.34, 13.18], [4.48, 7.23, 13.23], [4.39, 1.45, 13.23], [1.48, 10.12, 13.27], [0.0, 2.89, 14.7], [2.96, 5.78, 14.7], [0.0, 8.67, 14.7], [2.96, 0.0, 14.7], [4.43, 10.12, 16.14], [1.52, 1.45, 16.18], [1.43, 7.23, 16.18], [4.43, 4.34, 16.23], [2.96, 8.67, 17.66], [0.0, 0.0, 17.66], [2.96, 2.89, 17.66], [0.0, 5.78, 17.66], [1.48, 4.34, 19.09], [4.48, 7.23, 19.14], [4.39, 1.45, 19.14], [1.48, 10.12, 19.18], [0.0, 2.89, 20.62], [2.96, 5.78, 20.62], [0.0, 8.67, 20.62], [2.96, 0.0, 20.62], [4.43, 10.12, 22.05], [1.52, 1.45, 22.09], [1.43, 7.23, 22.09], [4.43, 4.34, 22.14], [2.96, 8.67, 23.57], [0.0, 0.0, 23.57], [2.96, 2.89, 23.57], [0.0, 5.78, 23.57], [1.48, 4.34, 25.0], [4.48, 7.23, 25.05], [4.39, 1.45, 25.05], [1.48, 10.12, 25.1], [0.03, 2.86, 26.48], [2.94, 5.81, 26.55], [0.01, 8.65, 26.54], [2.98, 11.53, 26.51], [4.42, 10.08, 28.0], [1.52, 1.38, 27.96], [1.42, 7.25, 28.09], [4.55, 4.39, 27.96], [2.55, 9.04, 29.5], [0.09, 11.49, 29.48], [3.05, 2.87, 29.26], [5.83, 5.86, 29.64], [1.7, 4.37, 30.73], [4.28, 1.42, 30.93], [5.22, 7.51, 43.08], [3.74, 10.41, 42.52], [3.74, 7.52, 40.46], [2.25, 10.41, 39.77], [5.21, 7.52, 37.95], [3.73, 10.41, 37.09], [3.68, 7.26, 35.37], [2.23, 10.3, 34.55], [5.35, 7.63, 32.02], [3.97, 10.24, 31.77], [5.22, 1.73, 43.08], [3.74, 4.63, 42.52], [3.74, 1.74, 40.46], [2.25, 4.63, 39.77], [5.21, 1.74, 37.95], [3.73, 4.63, 37.09], [3.83, 1.68, 35.39], [2.21, 4.66, 34.44], [5.64, 0.53, 33.41], [3.73, 5.29, 31.98], [2.26, 7.51, 43.08], [0.78, 10.41, 42.52], [0.78, 7.52, 40.46], [5.21, 10.41, 39.77], [2.25, 7.52, 37.95], [0.78, 10.41, 37.09], [0.74, 7.2, 35.28], [5.17, 9.6, 34.6], [2.33, 7.68, 32.77], [1.05, 10.06, 31.75], [2.26, 1.73, 43.08], [0.78, 4.63, 42.52], [0.78, 1.74, 40.46], [5.21, 4.63, 39.77], [2.25, 1.74, 37.95], [0.78, 4.63, 37.09], [0.91, 2.16, 35.37], [5.15, 4.64, 34.43], [2.45, 1.35, 32.8], [5.85, 3.14, 32.08]], "relaxed_positions_A": [[3.88, 8.16, 7.32], [2.32, 9.69, 7.4], [5.4, 2.18, 9.19], [3.31, 6.33, 9.0], [0.06, 8.89, 8.79], [3.44, 0.09, 8.78], [4.55, 10.14, 10.45], [1.64, 1.32, 10.19], [1.31, 7.21, 10.25], [4.41, 4.33, 10.22], [2.92, 8.65, 11.73], [0.1, 0.06, 11.82], [2.9, 2.88, 11.72], [5.89, 5.75, 11.75], [1.48, 4.34, 13.18], [4.48, 7.23, 13.23], [4.39, 1.45, 13.23], [1.48, 10.12, 13.27], [0.0, 2.89, 14.7], [2.96, 5.78, 14.7], [0.0, 8.67, 14.7], [2.96, 0.0, 14.7], [4.43, 10.12, 16.14], [1.52, 1.45, 16.18], [1.43, 7.23, 16.18], [4.43, 4.34, 16.23], [2.96, 8.67, 17.66], [0.0, 0.0, 17.66], [2.96, 2.89, 17.66], [0.0, 5.78, 17.66], [1.48, 4.34, 19.09], [4.48, 7.23, 19.14], [4.39, 1.45, 19.14], [1.48, 10.12, 19.18], [0.0, 2.89, 20.62], [2.96, 5.78, 20.62], [0.0, 8.67, 20.62], [2.96, 0.0, 20.62], [4.43, 10.12, 22.05], [1.52, 1.45, 22.09], [1.43, 7.23, 22.09], [4.43, 4.34, 22.14], [2.96, 8.67, 23.57], [0.0, 0.0, 23.57], [2.96, 2.89, 23.57], [0.0, 5.78, 23.57], [1.48, 4.34, 25.0], [4.48, 7.23, 25.05], [4.39, 1.45, 25.05], [1.48, 10.12, 25.1], [0.02, 2.87, 26.49], [2.95, 5.79, 26.56], [-0.01, 8.66, 26.54], [2.98, 11.53, 26.51], [4.4, 10.09, 28.02], [1.51, 1.39, 27.96], [1.43, 7.26, 28.07], [4.55, 4.39, 27.98], [2.47, 9.09, 29.51], [0.1, 11.48, 29.52], [3.04, 2.88, 29.27], [5.8, 5.93, 29.64], [1.68, 4.4, 30.71], [4.27, 1.41, 30.93], [5.25, 7.58, 43.07], [3.77, 10.48, 42.51], [3.77, 7.59, 40.45], [2.28, 10.49, 39.77], [5.24, 7.59, 37.94], [3.76, 10.48, 37.09], [3.73, 7.29, 35.32], [2.29, 10.24, 34.55], [5.39, 7.55, 32.23], [3.96, 10.15, 31.83], [5.25, 1.8, 43.07], [3.77, 4.7, 42.51], [3.77, 1.81, 40.45], [2.28, 4.7, 39.77], [5.24, 1.81, 37.94], [3.76, 4.7, 37.09], [3.76, 1.73, 35.38], [2.3, 4.57, 34.5], [5.55, 0.59, 33.39], [3.71, 5.26, 31.99], [2.3, 7.58, 43.07], [0.81, 10.48, 42.51], [0.81, 7.59, 40.45], [5.24, 10.49, 39.77], [2.29, 7.59, 37.94], [0.81, 10.48, 37.09], [0.81, 7.21, 35.22], [5.23, 9.67, 34.66], [2.39, 7.7, 32.7], [1.02, 10.08, 31.8], [2.3, 1.8, 43.07], [0.81, 4.7, 42.51], [0.81, 1.81, 40.45], [5.24, 4.7, 39.77], [2.29, 1.81, 37.94], [0.81, 4.7, 37.09], [0.83, 2.2, 35.36], [5.23, 4.72, 34.4], [2.4, 1.25, 32.78], [5.87, 3.14, 32.09]], "largest_force_eV_per_A": 0.022}, "notes_on_the_results": {"known_limit": "Against measurements of liquid metals on crystals with a gap, this method's works of separation did worse than predicting no change. They are those of ideal, clean faces, and can be many times the measured ones, above all on diamond, SiC and nitrides. Our DFT code often warns that a k-mesh, which is shifted off Γ, lacks the crystal's symmetry. For 107 bulk crystals with that warning, the HSE06 gaps were within 0.1 eV of VASP's. Its effect on the slabs is untested. ", "warnings": ["CdSnP₂'s bare levels, and so the dipole, are those of its partly filled plane, and may be far from a real surface's. So may the line-up, where the crystals hardly bond.", "The joined cell has rearranged, moving an atom of Cd in Cd by 1.8 Å, and another search could end elsewhere.", "Alone, the slab of Cd has rearranged, moving an atom of Cd by 1.5 Å. Its bare levels are that slab's, and the work is measured against it.", "In the joined cell, through much of the slab of Cd, some distances between neighbours have changed by about 0.5 Å beyond any strain, so it may no longer have the structure that is named."]}, "run_times": ["structure search with the learned potential PET-MAD and D3 (104 atoms): 236 s on 16 vCPUs (AMD EPYC).", "r²SCAN+rVV10 potentials and edges of a bulk crystal in our DFT code (8 atoms): 12 s on 16 vCPUs (AMD EPYC).", "HSE06 band edges of a bulk crystal in our DFT code (8 atoms): 9 s on 16 vCPUs (AMD EPYC).", "r²SCAN+rVV10 relaxation of a slab in our DFT code, 3 runs (40 to 104 atoms): 129 to 471 s each on 16 vCPUs (Intel Xeon).", "r²SCAN+rVV10 single point of a slab in our DFT code (104 atoms): 227 s on 60 vCPUs (Intel Xeon).", "r²SCAN+rVV10 single point of a slab in our DFT code, 2 runs (40 to 64 atoms): 103 to 298 s each on 16 vCPUs (Intel Xeon)."]}